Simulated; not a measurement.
{"material": "Cmcm HfSi₂(010) on Fm-3m BaSe(100)", "family": "metals on semiconductors and insulators", "design": {"substrate": "BaSe", "film": "HfSi2", "fit": 1}, "method": "One abrupt interface between two stoichiometric slabs in vacuum, at 0 K, with the film strained to the substrate. Indices are on the axes of each space group's standard setting. Each crystal was relaxed beforehand in r²SCAN+rVV10 in VASP. The learned potential PET-MAD ranked its faces and endings, and with D3 chose the arrangement, and but for magnetic metals and some other magnets set the film's thinning and inner displacements and each slab's far face, which DFT holds as they are. r²SCAN+rVV10 in our DFT code (PAW, 480 eV, dipole correction) relaxed up to 6 Å on each side of the interface, and the same atoms of each slab alone, for up to three pairs of endings. The values are those of the pair with the highest work of separation less the cost of its two cuts, which is the potential's less what the bare slabs gain in DFT. Band edges are those of the unstrained bulk crystals in HSE06, plus any spin–orbit shift from r²SCAN in VASP, lined up by the atoms' potentials in each slab's middle, and followed to the interface along any field there.", "check_against_measurements": {"summary": "The barriers were compared with published measurements on 249 pairs, whatever face was measured and with a pair's two barriers related by its measured gap, and were 0.45 eV off for electrons and 0.53 for holes (root mean square), with the largest misses on wide gaps. Their differences between two substrates under one metal beat predicting none, though for electrons only narrowly without the gaps of over 5 eV, but those between two metals on one substrate didn't: they were 0.44 eV off against 0.38, though 70% of those measured at 0.2 eV or more had the right sign. The works were compared with those of 62 pairs, mostly from liquid drops on ceramics or glass and then raised by 28% (the median by which the solid metals' calculated surface energies exceed their liquids' measured surface tensions), and were 0.76 J/m² too high on average, most of all on nitrides, SiC and diamond, and their differences were worse than predicting none (1.04 against 0.54 J/m²). The dipole is unchecked. Where two metals' barriers were calculated to differ by 0.65 eV or more, the measured difference was typically a third of that, so a ranking of metals is the calculation's, and may not hold in real contacts. The 25 electron barriers that were calculated at 0.6 eV or less, with 1.5 eV or more for holes, were 0.5 eV too low on average. About a fifth of the library was added after this comparison: most of its magnets, ordered alloys and semimetals, every crystal of over 24 atoms, and those with Pr, Nd or a noble gas. Eleven electron barriers with those metals, seven of them Cr's, were then 0.77 eV off, or 0.43 without Cr on BN, which was 2.2 eV too low. Three more were stopped unfinished.", "properties": {"electron barrier": {"bar": "missed, with an error in a change of substrate of 0.63 eV, against a bar of 0.40 and 1.31 for predicting no change", "least_change_taken_as_resolved": "0.65 eV"}, "hole barrier": {"bar": "missed, with an error in a change of substrate of 0.80 eV, against a bar of 0.40 and 1.71 for predicting no change", "least_change_taken_as_resolved": "0.8 eV"}}, "failed": {"a barrier's change between two metals on one substrate": "an error of 0.44 eV, against a bar of 0.40 and 0.38 for predicting no change", "work of separation": "an error in a change of 1.04 J/m², against a bar of 0.45 and 0.54 for predicting no change"}}, "known_limit": "Against measurements of liquid metals on crystals with a gap, this method's works of separation did worse than predicting no change. They are those of ideal, clean faces, and can be many times the measured ones, above all on diamond, SiC and nitrides. Our DFT code often warns that a k-mesh, which is shifted off Γ, lacks the crystal's symmetry. For 107 bulk crystals with that warning, the HSE06 gaps were within 0.1 eV of VASP's. Its effect on the slabs is untested.", "warnings": ["Nothing tests how far the two crystals would react in time, or whether this interface could be grown. Other faces, endings or oxygen contents can give very different values."], "caution": "Some of these results are doubtful; see the notes after them.", "substrate": {"formula": "BaSe", "space_group": "Fm-3m", "lattice_lengths_A": [6.609, 6.609, 6.609], "face": "(100)", "cells_in_the_ending": 1, "outer_planes_before_relaxing": "BaSe, BaSe at 3.3 Å", "on_the_relaxed_bare_face": "each element's outermost atom lies at a depth of 0.0 Å for Se and 0.0 Å for Ba", "hse06_gap_eV": 2.67, "r2scan_rvv10_gap_without_spin_orbit_coupling_eV": 2.31, "spin_orbit_coupling_included": true, "bare_ionisation_energy_eV": 4.77, "bare_electron_affinity_eV": 2.1}, "film": {"formula": "HfSi2", "space_group": "Cmcm", "lattice_lengths_A": [3.649, 14.542, 3.638], "face": "(010)", "cells_in_the_ending": 1, "outer_planes_before_relaxing": "Hf, Si at 0.8 Å, Si at 2.3 Å", "on_the_relaxed_bare_face": "each element's outermost atom lies at a depth of 0.0 Å for Si and 0.7 Å for Hf", "note": "The lattice lengths are the unstrained crystal's, and the bare levels the strained film's.", "bare_work_function_eV": 4.37}, "fit": "8 cells of HfSi₂(010) on 5 of BaSe(100), with [10-1] along [01-3], in 109.2 Å² and 156 atoms; the film is strained by +1.6% and +1.2% in the plane and −0.9% along its normal", "values": {"electron_barrier_eV": 0.26, "hole_barrier_eV": 2.41, "work_of_separation_J_per_m2": 0.78, "shortest_distance_across_A": 2.46, "interface_dipole_eV": 2.02}, "standard_errors": {}, "definitions": {"electron_barrier_eV": "The substrate's conduction edge less the Fermi level.", "hole_barrier_eV": "The Fermi level less the substrate's valence edge.", "work_of_separation_J_per_m2": "The energy to part the interface into two relaxed slabs, with the film still strained.", "shortest_distance_across_A": "The shortest distance between an atom of the substrate and one of the film.", "interface_dipole_eV": "How far joining raises the film's levels against the substrate's, from where a common vacuum level puts them."}, "search": ["the learned potential PET-MAD, with D3's dispersion, relaxed 30 placings of 3 pairs of endings, and has a work of separation of 0.97 J/m² for this one", "BaSe ends, before relaxing and in one cell of its face, in BaSe, BaSe at 3.3 Å", "HfSi₂ ends, before relaxing and in one cell of its face, in Hf, Si at 0.8 Å, Si at 2.3 Å"], "other_endings": ["in the same DFT with HfSi₂ ending in Si, Hf at 0.8 Å, Si₂ at 2.9 Å, which ranks 0.28 J/m² behind: electron barrier 0.41 eV, hole barrier 2.26 eV, dipole +1.81 eV and work of separation 0.67 J/m², with a bare work function of 4.32 eV for HfSi₂ and Si–Se nearest across (its joined cell's furthest atom, of Si, moved 0.42 Å)", "in the same DFT with HfSi₂ ending in Si₂, Hf at 2.1 Å, Si at 2.9 Å, which ranks 0.30 J/m² behind: electron barrier 1.55 eV, hole barrier 1.12 eV, dipole +1.45 eV and work of separation 0.65 J/m², with a bare work function of 5.10 eV for HfSi₂ and Si–Se nearest across (its joined cell's furthest atom, of Se, moved 0.68 Å)"], "bonding": "shortest distance across 2.46 Å (Si–Se, the film's atom first); contacts within 1.17 times their covalent radii and 0.7 Å of both atoms' shortest: Si–Se 0.9 per nm² at 2.46 Å, Hf–Se 5.5 per nm² at 2.85–3.45 Å, Si–Ba 3.7 per nm² at 3.11–3.69 Å, Hf–Ba 3.7 per nm² at 3.27–3.58 Å", "structure": {"cell_A": [[4.673, 9.347, 0.0], [-9.347, 4.673, 0.0], [0.0, 0.0, 44.8]], "symbols": "Ba Se Ba Se Ba Se Ba Se Ba Se Ba Se Ba Se Ba Se Ba Se Ba Se Ba Se Ba Se Ba Se Ba Se Ba Se Ba Se Ba Se Ba Se Ba Se Ba Se Ba Se Ba Se Ba Se Ba Se Ba Se Ba Se Ba Se Ba Se Ba Se Ba Se Si Si Hf Si Si Hf Si Si Hf Si Si Hf Si Si Hf Si Si Hf Si Si Hf Si Si Hf Si Si Hf Si Si Hf Si Si Hf Si Si Hf Si Si Hf Si Si Hf Si Si Hf Si Si Hf Si Si Hf Si Si Hf Si Si Hf Si Si Hf Si Si Hf Si Si Hf Si Si Hf Si Si Hf Si Si Hf Si Si Hf Si Si Hf Si Si Hf Si Si Hf Si Si Hf Si Si Hf Si Si Hf", "substrate_atoms": 60, "positions_from_the_learned_potential_A": [[-2.33, 7.01, 6.71], [-4.67, 4.68, 6.69], [-4.67, 4.68, 9.94], [-2.34, 7.02, 9.95], [-2.34, 7.01, 13.26], [-4.67, 4.67, 13.26], [-4.67, 4.67, 16.57], [-2.34, 7.01, 16.57], [-2.32, 7.02, 19.8], [-4.66, 4.65, 19.82], [-4.58, 4.7, 23.01], [-2.22, 7.05, 23.09], [-2.33, 11.69, 6.71], [-4.67, 9.35, 6.69], [-4.67, 9.35, 9.94], [-2.34, 11.69, 9.95], [-2.34, 11.68, 13.26], [-4.67, 9.35, 13.26], [-4.67, 9.35, 16.57], [-2.34, 11.68, 16.57], [-2.37, 11.68, 19.85], [-4.71, 9.35, 19.82], [-4.68, 9.17, 23.03], [-2.56, 11.56, 23.18], [-7.01, 7.01, 6.71], [0.0, 0.01, 6.69], [-9.34, 4.68, 9.94], [-7.01, 7.02, 9.95], [-7.01, 7.01, 13.26], [0.0, 0.0, 13.26], [0.0, 0.0, 16.57], [-7.01, 7.01, 16.57], [-7.0, 6.97, 19.86], [4.63, 9.35, 19.99], [4.64, 9.32, 23.23], [-6.84, 6.83, 23.21], [2.34, 7.01, 6.71], [0.0, 4.68, 6.69], [0.0, 4.68, 9.94], [2.34, 7.02, 9.95], [2.34, 7.01, 13.26], [-0.0, 4.67, 13.26], [-0.0, 4.67, 16.57], [2.34, 7.01, 16.57], [2.33, 7.01, 19.85], [0.02, 4.67, 19.87], [0.09, 4.73, 23.06], [2.25, 6.99, 23.6], [-2.33, 2.34, 6.71], [0.0, 9.35, 6.69], [0.0, 9.35, 9.94], [-2.34, 2.34, 9.95], [-2.34, 2.34, 13.26], [-0.0, 9.35, 13.26], [-0.0, 9.35, 16.57], [-2.34, 2.34, 16.57], [-2.33, 2.35, 19.84], [0.03, 9.37, 19.87], [-0.12, 9.46, 23.08], [-2.37, 2.58, 23.61], [-2.66, 3.26, 38.11], [0.85, 10.26, 38.11], [-2.07, 1.5, 35.98], [-4.41, 2.67, 35.35], [-0.32, 2.08, 33.78], [-2.66, 3.25, 33.03], [-0.91, 3.84, 30.94], [-2.07, 1.5, 30.95], [-0.32, 2.1, 28.9], [-2.7, 3.25, 28.14], [-2.08, 1.36, 26.66], [-4.29, 2.58, 26.01], [-0.33, 7.93, 38.11], [-1.49, 5.59, 38.11], [0.26, 6.17, 35.98], [-2.07, 7.34, 35.35], [2.02, 6.76, 33.78], [-0.32, 7.93, 33.03], [1.43, 8.51, 30.94], [0.26, 6.17, 30.95], [2.0, 6.73, 28.88], [-0.36, 7.9, 28.02], [0.12, 6.1, 26.45], [-2.15, 7.3, 25.83], [3.18, 9.1, 38.11], [2.01, 6.76, 38.11], [-5.58, 12.02, 35.98], [1.43, 8.51, 35.35], [-3.83, 12.6, 33.78], [3.18, 9.09, 33.03], [-9.09, 5.0, 30.94], [-5.58, 12.02, 30.95], [-3.77, 12.58, 28.89], [3.19, 9.04, 28.24], [-5.44, 12.05, 26.52], [1.52, 8.35, 26.06], [-7.34, 5.6, 38.11], [-3.83, 12.6, 38.11], [-6.75, 3.84, 35.98], [-9.08, 5.01, 35.35], [-4.99, 4.42, 33.78], [-7.33, 5.59, 33.03], [-5.58, 6.17, 30.94], [-6.75, 3.84, 30.95], [-4.98, 4.43, 28.88], [-7.27, 5.64, 28.15], [-6.61, 3.92, 26.43], [-9.03, 5.04, 26.34], [0.84, 4.43, 38.11], [-0.32, 2.08, 38.11], [-7.92, 7.34, 35.98], [-0.91, 3.84, 35.35], [-6.16, 7.93, 33.78], [0.85, 4.42, 33.03], [-6.75, 9.68, 30.94], [-7.91, 7.34, 30.95], [-6.16, 7.97, 28.87], [0.81, 4.43, 28.07], [1.31, 2.81, 26.34], [-1.12, 3.73, 26.07], [-5.0, 10.27, 38.11], [-6.16, 7.92, 38.11], [-4.41, 8.51, 35.98], [-6.75, 9.68, 35.35], [-2.66, 9.09, 33.78], [-5.0, 10.26, 33.03], [-3.24, 10.85, 30.94], [-4.41, 8.51, 30.95], [-2.65, 9.1, 28.84], [-4.95, 10.27, 28.04], [-4.41, 8.64, 26.31], [2.56, 5.16, 26.0], [-1.49, 11.44, 38.11], [-2.66, 9.09, 38.11], [-0.91, 9.68, 35.98], [-3.24, 10.85, 35.35], [0.85, 10.26, 33.78], [-1.49, 11.43, 33.03], [-4.41, 2.67, 30.94], [-0.9, 9.68, 30.95], [0.83, 10.24, 28.89], [-1.45, 11.42, 28.02], [-0.85, 9.6, 26.33], [-3.1, 10.96, 25.9], [-3.83, 6.76, 38.11], [-5.0, 4.42, 38.11], [-3.24, 5.01, 35.98], [-5.58, 6.18, 35.35], [-1.49, 5.59, 33.78], [-3.83, 6.76, 33.03], [-2.08, 7.34, 30.94], [-3.24, 5.0, 30.95], [-1.52, 5.6, 28.86], [-3.86, 6.8, 27.98], [-3.42, 5.04, 26.4], [-5.74, 6.37, 25.95]], "relaxed_positions_A": [[-2.33, 7.01, 6.71], [-4.67, 4.68, 6.69], [-4.67, 4.68, 9.94], [-2.34, 7.02, 9.95], [-2.34, 7.01, 13.26], [-4.67, 4.67, 13.26], [-4.67, 4.67, 16.57], [-2.34, 7.01, 16.57], [-2.41, 7.06, 19.88], [-4.76, 4.69, 19.87], [-4.91, 4.73, 23.15], [-2.38, 7.08, 23.15], [-2.33, 11.69, 6.71], [-4.67, 9.35, 6.69], [-4.67, 9.35, 9.94], [-2.34, 11.69, 9.95], [-2.34, 11.68, 13.26], [-4.67, 9.35, 13.26], [-4.67, 9.35, 16.57], [-2.34, 11.68, 16.57], [-2.45, 11.7, 19.91], [-4.78, 9.37, 19.84], [-4.78, 9.22, 23.14], [-2.66, 11.62, 23.19], [-7.01, 7.01, 6.71], [0.0, 0.01, 6.69], [-9.34, 4.68, 9.94], [-7.01, 7.02, 9.95], [-7.01, 7.01, 13.26], [0.0, 0.0, 13.26], [0.0, 0.0, 16.57], [-7.01, 7.01, 16.57], [-7.1, 7.03, 19.72], [4.54, 9.38, 19.91], [4.48, 9.43, 23.22], [-7.24, 7.04, 22.78], [2.34, 7.01, 6.71], [0.0, 4.68, 6.69], [0.0, 4.68, 9.94], [2.34, 7.02, 9.95], [2.34, 7.01, 13.26], [0.0, 4.67, 13.26], [0.0, 4.67, 16.57], [2.34, 7.01, 16.57], [2.26, 7.05, 19.9], [-0.08, 4.72, 19.8], [-0.08, 4.89, 23.03], [2.17, 7.12, 23.5], [-2.33, 2.34, 6.71], [0.0, 9.35, 6.69], [0.0, 9.35, 9.94], [-2.34, 2.34, 9.95], [-2.34, 2.34, 13.26], [0.0, 9.35, 13.26], [0.0, 9.35, 16.57], [-2.34, 2.34, 16.57], [-2.42, 2.39, 19.91], [-0.04, 9.4, 19.83], [-0.22, 9.52, 23.11], [-2.53, 2.62, 23.58], [-2.47, 3.16, 38.31], [1.04, 10.16, 38.31], [-1.88, 1.4, 36.18], [-4.22, 2.57, 35.55], [-0.13, 1.99, 33.97], [-2.46, 3.15, 33.23], [-0.71, 3.74, 31.14], [-1.88, 1.4, 31.15], [-0.2, 1.97, 29.09], [-2.49, 3.21, 28.27], [-1.85, 1.33, 26.84], [-4.11, 2.53, 26.2], [-0.13, 7.83, 38.31], [-1.3, 5.49, 38.31], [0.46, 6.08, 36.18], [-1.88, 7.25, 35.55], [2.21, 6.66, 33.97], [-0.13, 7.83, 33.23], [1.62, 8.41, 31.14], [0.46, 6.07, 31.15], [2.13, 6.62, 29.05], [-0.2, 7.91, 28.14], [0.32, 6.04, 26.71], [-1.97, 7.3, 25.96], [3.37, 9.0, 38.31], [2.21, 6.66, 38.31], [-5.38, 11.92, 36.18], [1.63, 8.41, 35.55], [-3.63, 12.5, 33.97], [3.38, 9.0, 33.23], [-8.89, 4.91, 31.14], [-5.38, 11.92, 31.15], [-3.58, 12.5, 29.05], [3.4, 8.87, 28.27], [-5.26, 12.0, 26.23], [1.68, 8.32, 26.14], [-7.14, 5.5, 38.31], [-3.63, 12.5, 38.31], [-6.55, 3.74, 36.18], [-8.89, 4.91, 35.55], [-4.8, 4.32, 33.97], [-7.14, 5.49, 33.23], [-5.39, 6.07, 31.14], [-6.55, 3.74, 31.15], [-4.81, 4.32, 29.06], [-7.14, 5.6, 28.35], [-6.46, 3.8, 26.81], [-8.78, 5.05, 26.38], [1.04, 4.33, 38.31], [-0.13, 1.98, 38.31], [-7.72, 7.24, 36.18], [-0.71, 3.74, 35.55], [-5.97, 7.83, 33.97], [1.04, 4.32, 33.23], [-6.55, 9.58, 31.14], [-7.72, 7.24, 31.15], [-5.9, 7.88, 29.07], [1.06, 4.18, 28.09], [1.57, 2.69, 25.16], [-0.81, 3.65, 26.16], [-4.8, 10.17, 38.31], [-5.97, 7.83, 38.31], [-4.22, 8.41, 36.18], [-6.55, 9.58, 35.55], [-2.46, 9.0, 33.97], [-4.8, 10.16, 33.23], [-3.05, 10.75, 31.14], [-4.21, 8.41, 31.15], [-2.52, 9.0, 29.03], [-4.8, 10.28, 28.16], [-4.24, 8.54, 26.6], [2.72, 5.0, 26.17], [-1.3, 11.34, 38.31], [-2.46, 8.99, 38.31], [-0.71, 9.58, 36.18], [-3.05, 10.75, 35.55], [1.04, 10.16, 33.97], [-1.3, 11.33, 33.23], [-4.22, 2.57, 31.14], [-0.71, 9.58, 31.15], [1.08, 10.16, 29.06], [-1.25, 11.24, 28.19], [-0.65, 9.56, 26.2], [-2.93, 10.87, 25.99], [-3.64, 6.67, 38.31], [-4.8, 4.32, 38.31], [-3.05, 4.91, 36.18], [-5.38, 6.08, 35.55], [-1.3, 5.49, 33.97], [-3.63, 6.66, 33.23], [-1.88, 7.24, 31.14], [-3.05, 4.91, 31.15], [-1.26, 5.51, 29.03], [-3.6, 6.64, 28.18], [-3.17, 4.99, 26.3], [-5.57, 6.26, 26.31]], "largest_force_eV_per_A": 0.064}, "notes_on_the_results": {"warnings": ["The joined cell has rearranged, moving an atom of Si in HfSi₂ by 1.6 Å, and another search could end elsewhere.", "Alone, the slab of HfSi₂ has rearranged, moving an atom of Si by 1.3 Å. Its bare levels are that slab's, and the work is measured against it."]}, "run_times": ["structure search with the learned potential PET-MAD and D3 (156 atoms): 218 s on 16 vCPUs (AMD EPYC).", "r²SCAN+rVV10 potentials and edges of a bulk crystal in our DFT code (2 atoms): 7 s on 16 vCPUs (Intel Xeon).", "HSE06 band edges of a bulk crystal in our DFT code (2 atoms): 6 s on 16 vCPUs (AMD EPYC).", "r²SCAN+rVV10 relaxation of a slab in our DFT code, 7 runs (60 to 156 atoms): 54 to 1,119 s each on 16 vCPUs (AMD EPYC, Intel Xeon).", "r²SCAN+rVV10 single point of a slab in our DFT code, 3 runs (156 atoms): 237 to 704 s each on 60 vCPUs (Intel Xeon).", "r²SCAN+rVV10 single point of a slab in our DFT code, 4 runs (60 to 96 atoms): 129 to 300 s each on 16 vCPUs (AMD EPYC, Intel Xeon)."]}